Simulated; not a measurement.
{"material": "P6₁ In₂Se₃(10-10) on P3₁21 GeO₂(10-11)", "family": "junctions of semiconductors and insulators", "design": {"substrate": "GeO2 P3_121", "film": "In2Se3", "fit": 1}, "method": "One abrupt interface between two stoichiometric slabs in vacuum, at 0 K, with the film strained to the substrate. Indices are on the axes of each space group's standard setting. Each crystal was relaxed beforehand in r²SCAN+rVV10 in VASP. The learned potential PET-MAD ranked its faces and endings, and with D3 chose the arrangement, and but for magnetic metals and some other magnets set the film's thinning and inner displacements and each slab's far face, which DFT holds as they are. r²SCAN+rVV10 in our DFT code (PAW, 480 eV, dipole correction) relaxed up to 6 Å on each side of the interface, and the same atoms of each slab alone, for up to three pairs of endings. The values are those of the pair with the highest work of separation less the cost of its two cuts, which is the potential's less what the bare slabs gain in DFT. That pair's bare substrate is then looked up in a table, made once beforehand, of the slabs that this library's calculations relaxed for the same cut of that face. The lowest in the same cell and on the same k-mesh is taken, unless one on another mesh, or in a smaller cell that tiles this one, is clearly lower. Any with more paired anions is passed over. The table's slab is run as it stands, in this cell and on this k-mesh, and here it's 0.46 J/m² lower than the search's own. So the work of separation, the substrate's bare levels and the dipole are that slab's. The bare film is the search's own, and may not be its lowest. The field that carries the joined cell's band edges to the interface is still fitted with the search's own slab. Band edges are those of the unstrained bulk crystals in HSE06, plus any spin–orbit shift, lined up by the atoms' potentials in each slab's middle, and followed to the interface along any field there. The spin–orbit shifts of GeO₂ and In₂Se₃ are from r²SCAN in VASP. For In₂Se₃, VASP's first run ended with a residual of over 0.02 in its density, so the shifts are a second's, which left the kinetic energy's density unmixed.", "check_against_measurements": {"summary": "The valence offsets were compared with published measurements on 103 pairs, whatever face was measured, and the conduction offsets on 40, many of them derived from measured gaps. They were 0.91 and 0.93 eV off (root mean square). Half of the valence offsets were within 0.38 eV, but 19 missed by over 1 eV, and the worst by 3.9 eV. Sorted afterwards, those with a face that is said to be made neutral by a partly filled plane, or with a warning of a field, did no better than predicting no change, and those with a gap of over 6 eV were about 1.2 eV off. The work and the dipole are unchecked. About a fifth of the library was added after this comparison: most of its magnets, ordered alloys and semimetals, every crystal of over 24 atoms, and those with Pr, Nd or a noble gas.", "properties": {"valence offset": {"bar": "missed, with a mean error in a change of 0.92 eV, against a bar of 0.35 and 1.76 for predicting no change", "least_change_taken_as_resolved": "0.95 eV"}, "conduction offset": {"bar": "missed, with a mean error in a change of 0.70 eV, against a bar of 0.35 and 1.42 for predicting no change", "least_change_taken_as_resolved": "0.95 eV"}}}, "warnings": ["Only those faces of In₂Se₃ that have small cells were tried, so it may have one of lower energy.", "Nothing tests how far the two crystals would react in time, or whether this interface could be grown. Other faces, endings or oxygen contents can give very different values."], "caution": "Some of these results are doubtful; see the notes after them.", "substrate": {"formula": "GeO2", "space_group": "P3_121", "lattice_lengths_A": [4.927, 4.927, 5.651], "face": "(10-11)", "cells_in_the_ending": 1, "outer_planes_before_relaxing": "O, GeO at 0.9 Å, GeO₂ at 1.3 Å, GeO at 1.8 Å", "on_the_relaxed_bare_face": "each element's outermost atom lies at a depth of 0.0 Å for O and 1.1 Å for Ge", "hse06_gap_eV": 5.43, "r2scan_rvv10_gap_without_spin_orbit_coupling_eV": 4.14, "spin_orbit_coupling_included": true, "bare_ionisation_energy_eV": 9.53, "bare_electron_affinity_eV": 4.1}, "film": {"formula": "In2Se3", "space_group": "P6_1", "lattice_lengths_A": [7.203, 7.203, 19.316], "face": "(10-10)", "cells_in_the_ending": 1, "outer_planes_before_relaxing": "In₂Se₄, In₂Se₂ at 0.4 Å, Se₃ at 2.0 Å, In₄Se at 2.3 Å", "on_the_relaxed_bare_face": "each element's outermost atom lies at a depth of 0.0 Å for Se and 1.1 Å for In", "note": "The lattice lengths are the unstrained crystal's, and the bare levels the strained film's.", "hse06_gap_eV": 1.86, "r2scan_rvv10_gap_without_spin_orbit_coupling_eV": 1.48, "spin_orbit_coupling_included": true, "bare_ionisation_energy_eV": 6.44, "bare_electron_affinity_eV": 4.58}, "fit": "1 cell of In₂Se₃(10-10) on 4 of GeO₂(10-11), with [1-210] along [2-1-1-3], in 139.6 Å² and 336 atoms; the film is strained by +4.9% and −4.4% in the plane and +0.0% along its normal", "values": {"valence_offset_eV": 2.92, "conduction_offset_eV": -0.65, "work_of_separation_J_per_m2": 0.57, "shortest_distance_across_A": 2.01, "interface_dipole_eV": -0.17, "alignment": "straddling (type I), with the lower conduction edge in In₂Se₃ and the higher valence edge in In₂Se₃"}, "standard_errors": {}, "definitions": {"valence_offset_eV": "The film's valence edge less the substrate's.", "conduction_offset_eV": "The film's conduction edge less the substrate's.", "work_of_separation_J_per_m2": "The energy to part the interface into two relaxed slabs, with the film still strained.", "shortest_distance_across_A": "The shortest distance between an atom of the substrate and one of the film.", "interface_dipole_eV": "How far joining raises the film's levels against the substrate's, from where a common vacuum level puts them."}, "search": ["the learned potential PET-MAD, with D3's dispersion, relaxed 32 placings of 2 pairs of endings, and has a work of separation of 0.98 J/m² for this one, against its own bare slabs", "GeO₂ ends, before relaxing and in one cell of its face, in O, GeO at 0.9 Å, GeO₂ at 1.3 Å, GeO at 1.8 Å", "In₂Se₃ ends, before relaxing and in one cell of its face, in In₂Se₄, In₂Se₂ at 0.4 Å, Se₃ at 2.0 Å, In₄Se at 2.3 Å", "In₂Se₃ is chiral, and the search may have laid it in either hand"], "other_endings": ["with In₂Se₃ ending in Se₂, In₂Se at 0.5 Å, In₂Se₂ at 2.3 Å, In₂Se₄ at 2.6 Å (the cut goes through a plane of Se₃, and leaves it partly filled, with Se₂), the search's own cells rank 0.34 J/m² behind in the same DFT, and that pair was taken no further"], "bonding": "shortest distance across 2.01 Å (In–O, the film's atom first); contacts within 1.17 times their covalent radii and 0.7 Å of both atoms' shortest: In–O 2.9 per nm² at 2.01–2.07 Å, Se–Ge 2.9 per nm² at 2.32–2.43 Å", "structure": {"cell_A": [[2.464, 7.081, 0.0], [-17.246, 7.081, 0.0], [0.0, 0.0, 57.6]], "symbols": "O O Ge O Ge O Ge O O O O Ge O Ge O Ge O O O O Ge O Ge O Ge O O O O Ge O Ge O Ge O O O O Ge O Ge O Ge O O O O Ge O Ge O Ge O O O O Ge O Ge O Ge O O O O Ge O Ge O Ge O O O O Ge O Ge O Ge O O O O Ge O Ge O Ge O O O O Ge O Ge O Ge O O O O Ge O Ge O Ge O O O O Ge O Ge O Ge O O O O Ge O Ge O Ge O O O O Ge O Ge O Ge O O O O Ge O Ge O Ge O O O O Ge O Ge O Ge O O O O Ge O Ge O Ge O O O O Ge O Ge O Ge O O O O Ge O Ge O Ge O O O O Ge O Ge O Ge O O O O Ge O Ge O Ge O O O O Ge O Ge O Ge O O O O Ge O Ge O Ge O O Se Se Se In Se In In In Se Se Se Se Se In In In In Se Se Se Se Se In In In Se In Se Se Se Se Se Se In Se In In In Se Se Se Se Se In In In In Se Se Se Se Se In In In Se In Se Se Se Se Se Se In Se In In In Se Se Se Se Se In In In In Se Se Se Se Se In In In Se In Se Se Se Se Se Se In Se In In In Se Se Se Se Se In In In In Se Se Se Se Se In In In Se In Se Se Se", "substrate_atoms": 216, "positions_from_the_learned_potential_A": [[-10.79, 9.01, 6.5], [-12.76, 11.11, 7.21], [-8.36, 7.06, 8.6], [-12.46, 5.78, 7.8], [-11.71, 9.74, 7.65], [-14.96, 6.81, 8.35], [-13.32, 12.34, 8.25], [-7.93, 8.7, 8.66], [-10.92, 10.43, 9.14], [-13.35, 11.88, 9.96], [-12.98, 6.72, 10.56], [-11.16, 9.83, 10.73], [-10.31, 8.3, 11.03], [-11.98, 5.28, 11.19], [-12.74, 9.54, 11.42], [-8.7, 8.08, 11.62], [-10.59, 11.13, 11.76], [-13.49, 12.86, 12.55], [-8.56, 7.54, 13.26], [-10.59, 9.28, 14.05], [-13.68, 12.38, 14.22], [-12.88, 10.85, 14.51], [-9.59, 7.95, 14.61], [-10.41, 12.13, 14.71], [-11.22, 10.6, 15.0], [-15.52, 6.62, 15.17], [-8.56, 8.36, 15.96], [-11.02, 10.12, 16.67], [-13.06, 11.85, 17.46], [-8.75, 7.87, 17.63], [-12.88, 6.34, 17.92], [-12.06, 10.52, 18.02], [-10.41, 7.62, 18.11], [-13.68, 13.17, 18.4], [-8.13, 9.2, 18.58], [-11.02, 10.93, 19.36], [-13.49, 12.69, 20.07], [-8.15, 7.36, 21.01], [-11.2, 10.46, 21.04], [-10.4, 8.96, 21.47], [-11.99, 5.99, 21.47], [-12.86, 10.19, 21.52], [-8.74, 8.72, 21.94], [-10.57, 11.77, 22.01], [-13.61, 13.56, 22.73], [-8.53, 8.41, 23.64], [-10.45, 9.98, 25.16], [-13.57, 12.98, 24.35], [-12.59, 11.53, 24.44], [-9.31, 8.64, 25.19], [-12.62, 5.78, 25.21], [-11.21, 11.47, 25.51], [-10.4, 7.28, 25.45], [-8.11, 8.78, 26.38], [-5.87, 9.01, 6.5], [-7.84, 11.11, 7.21], [-3.44, 7.06, 8.6], [-7.54, 5.78, 7.8], [-6.79, 9.74, 7.65], [-10.03, 6.81, 8.35], [-10.86, 5.26, 8.25], [-3.0, 8.7, 8.66], [-5.99, 10.43, 9.14], [-10.89, 4.8, 9.96], [-8.05, 6.72, 10.56], [-6.24, 9.83, 10.73], [-5.39, 8.3, 11.03], [-7.05, 5.28, 11.19], [-7.82, 9.54, 11.42], [-3.77, 8.08, 11.62], [-8.13, 4.05, 11.76], [-11.02, 5.78, 12.55], [-3.63, 7.54, 13.26], [-5.66, 9.28, 14.05], [-11.22, 5.3, 14.22], [-7.95, 10.85, 14.51], [-4.66, 7.95, 14.61], [-7.95, 5.05, 14.71], [-6.29, 10.6, 15.0], [-10.59, 6.62, 15.17], [-3.63, 8.36, 15.96], [-6.1, 10.12, 16.67], [-10.59, 4.77, 17.46], [-3.83, 7.87, 17.63], [-7.95, 6.34, 17.92], [-7.13, 10.52, 18.02], [-5.49, 7.62, 18.11], [-11.22, 6.09, 18.4], [-3.2, 9.2, 18.58], [-8.56, 3.85, 19.36], [-11.02, 5.61, 20.07], [-3.23, 7.33, 20.78], [-6.29, 10.45, 21.03], [-5.5, 8.92, 21.33], [-7.12, 6.02, 21.44], [-7.94, 10.23, 21.53], [-3.84, 8.65, 21.75], [-8.09, 4.67, 21.99], [-10.92, 6.28, 22.84], [-3.63, 8.07, 23.38], [-5.49, 9.87, 24.45], [-10.99, 5.93, 24.55], [-10.21, 4.41, 24.98], [-4.43, 8.52, 24.86], [-7.82, 5.67, 25.04], [-8.54, 4.12, 25.41], [-5.46, 7.22, 25.44], [-3.21, 8.82, 26.01], [-15.72, 9.01, 6.5], [-0.45, 4.03, 7.21], [-13.29, 7.06, 8.6], [-14.93, 12.87, 7.8], [0.6, 2.66, 7.65], [-0.18, 6.81, 8.35], [-1.0, 5.26, 8.25], [-12.86, 8.7, 8.66], [-15.84, 10.43, 9.14], [-1.03, 4.8, 9.96], [1.8, 6.72, 10.56], [-16.09, 9.83, 10.73], [-15.24, 8.3, 11.03], [-14.44, 12.36, 11.19], [-0.42, 2.46, 11.42], [-13.63, 8.08, 11.62], [-15.52, 11.13, 11.76], [-1.17, 5.78, 12.55], [-13.49, 7.54, 13.26], [-15.52, 9.28, 14.05], [-1.36, 5.3, 14.22], [-0.56, 3.77, 14.51], [-14.52, 7.95, 14.61], [-15.34, 12.13, 14.71], [1.1, 3.52, 15.0], [-0.74, 6.62, 15.17], [-13.49, 8.36, 15.96], [-15.95, 10.12, 16.67], [-0.74, 4.77, 17.46], [-13.68, 7.87, 17.63], [1.91, 6.34, 17.92], [0.26, 3.44, 18.02], [-15.34, 7.62, 18.11], [-1.36, 6.09, 18.4], [-13.06, 9.2, 18.58], [1.3, 3.85, 19.36], [-1.17, 5.61, 20.07], [-12.94, 7.34, 20.89], [1.13, 3.31, 21.02], [-15.28, 8.88, 21.33], [-14.58, 13.07, 21.37], [-0.53, 3.06, 21.47], [-13.62, 8.65, 21.82], [-15.51, 11.72, 21.98], [-1.19, 6.48, 22.69], [-13.38, 8.07, 23.46], [-15.25, 9.83, 24.27], [-1.22, 5.93, 24.33], [-0.29, 4.44, 24.41], [-14.29, 8.48, 24.89], [-15.04, 12.57, 25.26], [1.2, 4.01, 25.15], [-15.4, 7.17, 25.35], [-13.34, 8.73, 26.31], [-3.4, 1.93, 6.5], [-5.37, 4.03, 7.21], [1.49, 7.06, 8.6], [-2.61, 5.78, 7.8], [-4.32, 2.66, 7.65], [-5.11, 6.81, 8.35], [-5.93, 5.26, 8.25], [-0.54, 1.62, 8.66], [-3.53, 3.35, 9.14], [-5.96, 4.8, 9.96], [-3.12, 6.72, 10.56], [-3.77, 2.75, 10.73], [-2.92, 1.22, 11.03], [-2.12, 5.28, 11.19], [-5.35, 2.46, 11.42], [-1.31, 1.0, 11.62], [-3.2, 4.05, 11.76], [-6.1, 5.78, 12.55], [1.3, 7.54, 13.26], [-3.2, 2.19, 14.05], [-6.29, 5.3, 14.22], [-5.49, 3.77, 14.51], [0.26, 7.95, 14.61], [-3.02, 5.05, 14.71], [-3.83, 3.52, 15.0], [-5.66, 6.62, 15.17], [-1.17, 1.27, 15.96], [-3.63, 3.04, 16.67], [-5.66, 4.77, 17.46], [-1.36, 0.79, 17.63], [-3.02, 6.34, 17.92], [-4.66, 3.44, 18.02], [-0.56, 7.62, 18.11], [-6.29, 6.09, 18.4], [-0.74, 2.12, 18.58], [-3.63, 3.85, 19.36], [-6.1, 5.61, 20.07], [1.66, 7.3, 20.79], [-3.84, 3.36, 21.03], [-3.03, 1.84, 21.32], [-2.24, 6.02, 21.38], [-5.49, 3.1, 21.5], [-1.37, 1.56, 21.75], [-3.2, 4.69, 21.98], [-6.09, 6.44, 22.79], [-1.17, 1.07, 23.41], [-3.28, 2.78, 24.3], [-6.19, 5.98, 24.46], [-5.4, 4.45, 24.74], [-2.12, 1.54, 24.79], [-2.8, 5.59, 24.98], [-3.77, 4.15, 25.25], [-0.52, 7.18, 25.32], [-1.09, 2.2, 25.99], [-8.41, 9.45, 50.79], [-1.7, 4.33, 51.08], [-14.58, 12.24, 51.0], [-12.71, 10.76, 50.31], [-6.57, 5.76, 50.77], [-10.3, 7.82, 50.08], [-3.82, 5.55, 50.36], [-6.03, 8.3, 50.12], [-12.53, 8.37, 51.1], [-3.57, 8.09, 50.73], [-16.06, 9.02, 49.09], [0.16, 7.6, 48.94], [-10.98, 12.03, 48.88], [-14.64, 13.67, 48.87], [-1.3, 3.03, 48.94], [-8.44, 10.86, 48.49], [-7.05, 4.74, 48.44], [-4.39, 3.92, 48.29], [-9.75, 6.12, 48.34], [-5.99, 9.73, 47.9], [-13.01, 8.69, 46.88], [-3.0, 7.77, 46.74], [-15.51, 10.02, 46.71], [-11.81, 11.02, 46.59], [-0.58, 6.7, 46.63], [-14.29, 12.38, 46.61], [-4.29, 5.59, 46.35], [-6.76, 6.51, 46.49], [-9.38, 9.64, 46.34], [-0.84, 4.1, 46.53], [-9.85, 6.17, 44.61], [-2.42, 1.06, 44.53], [-15.95, 8.54, 44.51], [-13.47, 7.66, 44.53], [-5.38, 9.72, 44.49], [-8.94, 11.22, 44.34], [-2.66, 8.93, 44.36], [-7.21, 5.19, 44.23], [-11.38, 12.17, 44.25], [-4.52, 4.41, 44.1], [-14.91, 12.58, 42.8], [-1.07, 4.0, 42.65], [-12.24, 8.75, 42.54], [-15.86, 10.17, 42.47], [-0.24, 6.56, 42.45], [-9.74, 7.42, 42.3], [-6.41, 8.94, 42.27], [-2.95, 7.39, 42.23], [-8.82, 9.94, 42.08], [-7.14, 6.47, 41.93], [-11.77, 12.23, 40.64], [-4.25, 4.17, 40.49], [-14.24, 13.54, 40.46], [-13.05, 7.48, 40.38], [-1.86, 3.13, 40.33], [-15.54, 8.84, 40.27], [-3.07, 9.01, 40.22], [-5.43, 10.15, 40.19], [-10.59, 6.16, 40.16], [0.42, 7.63, 40.12], [-8.62, 9.71, 38.38], [-1.19, 4.6, 38.3], [-14.72, 12.08, 38.27], [-12.23, 11.2, 38.3], [-6.62, 6.18, 38.26], [-10.17, 7.68, 38.11], [-3.89, 5.39, 38.13], [-5.98, 8.74, 37.99], [-12.61, 8.63, 38.02], [-3.29, 7.96, 37.86], [-16.14, 9.04, 36.57], [0.16, 7.54, 36.41], [-11.01, 12.29, 36.3], [-14.63, 13.71, 36.24], [-1.47, 3.02, 36.21], [-8.51, 10.96, 36.06], [-7.64, 5.4, 36.03], [-4.18, 3.85, 36.0], [-10.06, 6.4, 35.84], [-5.91, 10.01, 35.69], [-13.0, 8.69, 34.41], [-3.02, 7.71, 34.25], [-15.47, 10.0, 34.22], [-11.82, 11.02, 34.15], [-0.63, 6.67, 34.1], [-14.31, 12.38, 34.04], [-4.31, 5.47, 33.98], [-6.66, 6.61, 33.95], [-9.36, 9.7, 33.93], [-0.81, 4.09, 33.88], [-9.94, 6.26, 32.29], [-0.03, 8.08, 32.08], [-16.13, 8.3, 32.35], [-13.57, 7.52, 32.12], [-5.72, 10.01, 31.5], [-8.53, 11.0, 31.83], [-3.15, 8.96, 31.87], [-7.25, 5.3, 31.75], [-11.16, 12.07, 31.8], [-4.58, 4.31, 31.65], [-14.55, 12.36, 30.6], [-0.92, 3.77, 30.35], [-13.31, 8.78, 29.81], [-15.6, 10.0, 30.47], [0.19, 6.21, 30.4], [-9.61, 7.16, 29.91], [-7.42, 8.99, 28.27], [-3.06, 7.58, 29.69], [-9.5, 9.77, 29.65], [-7.03, 6.63, 29.39], [-12.01, 12.02, 27.74], [-3.79, 4.08, 27.65], [-14.59, 12.64, 27.89], [-12.96, 7.24, 27.64], [-1.44, 2.79, 27.94], [-16.01, 10.47, 27.4], [-3.32, 9.38, 27.94], [-8.1, 3.74, 27.78], [-10.97, 5.82, 28.26], [0.66, 7.24, 28.1]], "relaxed_positions_A": [[-10.79, 9.01, 6.5], [-12.76, 11.11, 7.21], [-8.36, 7.06, 8.6], [-12.46, 5.78, 7.8], [-11.71, 9.74, 7.65], [-14.96, 6.81, 8.35], [-13.32, 12.34, 8.25], [-7.93, 8.7, 8.66], [-10.92, 10.43, 9.14], [-13.35, 11.88, 9.96], [-12.98, 6.72, 10.56], [-11.16, 9.83, 10.73], [-10.31, 8.3, 11.03], [-11.98, 5.28, 11.19], [-12.74, 9.54, 11.42], [-8.7, 8.08, 11.62], [-10.59, 11.13, 11.76], [-13.49, 12.86, 12.55], [-8.56, 7.54, 13.26], [-10.59, 9.28, 14.05], [-13.68, 12.38, 14.22], [-12.88, 10.85, 14.51], [-9.59, 7.95, 14.61], [-10.41, 12.13, 14.71], [-11.22, 10.6, 15.0], [-15.52, 6.62, 15.17], [-8.56, 8.36, 15.96], [-11.02, 10.12, 16.67], [-13.06, 11.85, 17.46], [-8.75, 7.87, 17.63], [-12.88, 6.34, 17.92], [-12.06, 10.52, 18.02], [-10.41, 7.62, 18.11], [-13.68, 13.17, 18.4], [-8.13, 9.2, 18.58], [-11.02, 10.93, 19.36], [-13.49, 12.69, 20.07], [-8.15, 7.37, 20.99], [-11.2, 10.46, 21.05], [-10.4, 8.96, 21.45], [-11.99, 6.0, 21.48], [-12.86, 10.19, 21.51], [-8.74, 8.72, 21.94], [-10.57, 11.78, 22.0], [-13.59, 13.57, 22.72], [-8.51, 8.38, 23.62], [-10.42, 10.01, 25.04], [-13.57, 13.0, 24.35], [-12.58, 11.55, 24.42], [-9.3, 8.65, 25.17], [-12.62, 5.79, 25.2], [-11.2, 11.47, 25.5], [-10.4, 7.31, 25.43], [-8.11, 8.82, 26.37], [-5.87, 9.01, 6.5], [-7.84, 11.11, 7.21], [-3.44, 7.06, 8.6], [-7.54, 5.78, 7.8], [-6.79, 9.74, 7.65], [-10.03, 6.81, 8.35], [-10.86, 5.26, 8.25], [-3.0, 8.7, 8.66], [-5.99, 10.43, 9.14], [-10.89, 4.8, 9.96], [-8.05, 6.72, 10.56], [-6.24, 9.83, 10.73], [-5.39, 8.3, 11.03], [-7.05, 5.28, 11.19], [-7.82, 9.54, 11.42], [-3.77, 8.08, 11.62], [-8.13, 4.05, 11.76], [-11.02, 5.78, 12.55], [-3.63, 7.54, 13.26], [-5.66, 9.28, 14.05], [-11.22, 5.3, 14.22], [-7.95, 10.85, 14.51], [-4.66, 7.95, 14.61], [-7.95, 5.05, 14.71], [-6.29, 10.6, 15.0], [-10.59, 6.62, 15.17], [-3.63, 8.36, 15.96], [-6.1, 10.12, 16.67], [-10.59, 4.77, 17.46], [-3.83, 7.87, 17.63], [-7.95, 6.34, 17.92], [-7.13, 10.52, 18.02], [-5.49, 7.62, 18.11], [-11.22, 6.09, 18.4], [-3.2, 9.2, 18.58], [-8.56, 3.85, 19.36], [-11.02, 5.61, 20.07], [-3.23, 7.33, 20.77], [-6.29, 10.46, 21.04], [-5.5, 8.92, 21.31], [-7.12, 6.03, 21.44], [-7.94, 10.22, 21.53], [-3.84, 8.65, 21.75], [-8.09, 4.68, 21.98], [-10.91, 6.29, 22.83], [-3.63, 8.07, 23.37], [-5.48, 9.89, 24.41], [-10.98, 5.95, 24.54], [-10.2, 4.41, 24.94], [-4.42, 8.54, 24.85], [-7.82, 5.69, 25.01], [-8.53, 4.12, 25.39], [-5.47, 7.24, 25.43], [-3.19, 8.82, 25.99], [-15.72, 9.01, 6.5], [-0.45, 4.03, 7.21], [-13.29, 7.06, 8.6], [-14.93, 12.87, 7.8], [0.6, 2.66, 7.65], [-0.18, 6.81, 8.35], [-1.0, 5.26, 8.25], [-12.86, 8.7, 8.66], [-15.84, 10.43, 9.14], [-1.03, 4.8, 9.96], [1.8, 6.72, 10.56], [-16.09, 9.83, 10.73], [-15.24, 8.3, 11.03], [-14.44, 12.36, 11.19], [-0.42, 2.46, 11.42], [-13.63, 8.08, 11.62], [-15.52, 11.13, 11.76], [-1.17, 5.78, 12.55], [-13.49, 7.54, 13.26], [-15.52, 9.28, 14.05], [-1.36, 5.3, 14.22], [-0.56, 3.77, 14.51], [-14.52, 7.95, 14.61], [-15.34, 12.13, 14.71], [1.1, 3.52, 15.0], [-0.74, 6.62, 15.17], [-13.49, 8.36, 15.96], [-15.95, 10.12, 16.67], [-0.74, 4.77, 17.46], [-13.68, 7.87, 17.63], [1.91, 6.34, 17.92], [0.26, 3.44, 18.02], [-15.34, 7.62, 18.11], [-1.36, 6.09, 18.4], [-13.06, 9.2, 18.58], [1.3, 3.85, 19.36], [-1.17, 5.61, 20.07], [-12.95, 7.34, 20.88], [1.13, 3.32, 21.02], [-15.28, 8.88, 21.3], [-14.57, 13.08, 21.37], [-0.53, 3.06, 21.46], [-13.63, 8.65, 21.81], [-15.51, 11.73, 21.98], [-1.18, 6.49, 22.68], [-13.39, 8.06, 23.44], [-15.24, 9.85, 24.23], [-1.22, 5.94, 24.33], [-0.3, 4.44, 24.39], [-14.29, 8.5, 24.87], [-15.06, 12.6, 25.21], [1.21, 4.02, 25.14], [-15.41, 7.21, 25.34], [-13.3, 8.73, 26.26], [-3.4, 1.93, 6.5], [-5.37, 4.03, 7.21], [1.49, 7.06, 8.6], [-2.61, 5.78, 7.8], [-4.32, 2.66, 7.65], [-5.11, 6.81, 8.35], [-5.93, 5.26, 8.25], [-0.54, 1.62, 8.66], [-3.53, 3.35, 9.14], [-5.96, 4.8, 9.96], [-3.12, 6.72, 10.56], [-3.77, 2.75, 10.73], [-2.92, 1.22, 11.03], [-2.12, 5.28, 11.19], [-5.35, 2.46, 11.42], [-1.31, 1.0, 11.62], [-3.2, 4.05, 11.76], [-6.1, 5.78, 12.55], [1.3, 7.54, 13.26], [-3.2, 2.19, 14.05], [-6.29, 5.3, 14.22], [-5.49, 3.77, 14.51], [0.26, 7.95, 14.61], [-3.02, 5.05, 14.71], [-3.83, 3.52, 15.0], [-5.66, 6.62, 15.17], [-1.17, 1.27, 15.96], [-3.63, 3.04, 16.67], [-5.66, 4.77, 17.46], [-1.36, 0.79, 17.63], [-3.02, 6.34, 17.92], [-4.66, 3.44, 18.02], [-0.56, 7.62, 18.11], [-6.29, 6.09, 18.4], [-0.74, 2.12, 18.58], [-3.63, 3.85, 19.36], [-6.1, 5.61, 20.07], [1.67, 7.3, 20.78], [-3.84, 3.37, 21.03], [-3.03, 1.84, 21.29], [-2.24, 6.03, 21.38], [-5.5, 3.1, 21.5], [-1.37, 1.56, 21.74], [-3.21, 4.7, 21.97], [-6.08, 6.45, 22.78], [-1.17, 1.06, 23.4], [-3.27, 2.79, 24.26], [-6.19, 5.99, 24.46], [-5.4, 4.46, 24.72], [-2.13, 1.55, 24.78], [-2.81, 5.59, 24.94], [-3.77, 4.15, 25.24], [-0.54, 7.2, 25.3], [-1.09, 2.22, 25.97], [-8.41, 9.43, 50.78], [-1.7, 4.31, 51.07], [-14.59, 12.22, 51.0], [-12.71, 10.74, 50.3], [-6.57, 5.74, 50.77], [-10.31, 7.8, 50.08], [-3.82, 5.53, 50.36], [-6.03, 8.28, 50.12], [-12.54, 8.35, 51.09], [-3.57, 8.07, 50.73], [-16.06, 9.0, 49.08], [0.16, 7.58, 48.94], [-10.98, 12.01, 48.88], [-14.65, 13.65, 48.87], [-1.3, 3.01, 48.94], [-8.44, 10.84, 48.48], [-7.06, 4.72, 48.44], [-4.4, 3.9, 48.28], [-9.76, 6.1, 48.33], [-5.99, 9.71, 47.9], [-13.01, 8.67, 46.88], [-3.0, 7.75, 46.74], [-15.51, 10.0, 46.71], [-11.82, 11.0, 46.59], [-0.58, 6.68, 46.62], [-14.29, 12.36, 46.6], [-4.29, 5.57, 46.34], [-6.76, 6.49, 46.48], [-9.39, 9.62, 46.34], [-0.85, 4.08, 46.52], [-9.86, 6.15, 44.61], [-2.43, 1.04, 44.53], [-15.95, 8.52, 44.5], [-13.47, 7.64, 44.53], [-5.39, 9.7, 44.49], [-8.94, 11.2, 44.34], [-2.66, 8.91, 44.36], [-7.22, 5.18, 44.22], [-11.39, 12.15, 44.25], [-4.52, 4.39, 44.09], [-14.91, 12.56, 42.8], [-1.08, 3.98, 42.64], [-12.24, 8.73, 42.54], [-15.86, 10.15, 42.47], [-0.24, 6.54, 42.44], [-9.74, 7.4, 42.29], [-6.41, 8.92, 42.26], [-2.96, 7.37, 42.23], [-8.83, 9.92, 42.07], [-7.14, 6.45, 41.92], [-11.78, 12.21, 40.64], [-4.26, 4.15, 40.48], [-14.24, 13.52, 40.45], [-13.05, 7.46, 40.38], [-1.86, 3.11, 40.33], [-15.54, 8.82, 40.27], [-3.08, 8.99, 40.21], [-5.43, 10.13, 40.18], [-10.6, 6.14, 40.16], [0.42, 7.61, 40.11], [-8.63, 9.69, 38.37], [-1.19, 4.58, 38.29], [-14.72, 12.06, 38.27], [-12.24, 11.18, 38.29], [-6.62, 6.16, 38.25], [-10.17, 7.66, 38.1], [-3.89, 5.37, 38.12], [-5.99, 8.72, 37.99], [-12.62, 8.61, 38.01], [-3.29, 7.94, 37.86], [-16.14, 9.02, 36.56], [0.16, 7.52, 36.4], [-11.01, 12.27, 36.3], [-14.63, 13.69, 36.23], [-1.47, 3.0, 36.21], [-8.51, 10.94, 36.05], [-7.65, 5.38, 36.03], [-4.19, 3.83, 35.99], [-10.06, 6.38, 35.84], [-5.91, 9.99, 35.68], [-13.01, 8.67, 34.4], [-3.03, 7.69, 34.25], [-15.47, 9.98, 34.22], [-11.82, 11.0, 34.14], [-0.63, 6.65, 34.09], [-14.31, 12.36, 34.03], [-4.31, 5.45, 33.98], [-6.66, 6.59, 33.95], [-9.37, 9.68, 33.92], [-0.81, 4.07, 33.88], [-9.94, 6.23, 32.25], [-0.04, 8.08, 32.08], [-16.12, 8.27, 32.34], [-13.56, 7.51, 32.11], [-5.71, 9.99, 31.44], [-8.59, 10.99, 31.82], [-3.15, 8.94, 31.87], [-7.23, 5.27, 31.75], [-11.18, 12.05, 31.78], [-4.58, 4.31, 31.64], [-14.56, 12.35, 30.61], [-0.92, 3.76, 30.33], [-13.33, 8.75, 29.77], [-15.6, 9.98, 30.48], [0.16, 6.21, 30.39], [-9.6, 7.11, 29.86], [-7.39, 8.98, 28.27], [-3.03, 7.55, 29.67], [-9.5, 9.73, 29.62], [-7.02, 6.61, 29.35], [-11.99, 11.98, 27.72], [-3.77, 4.07, 27.63], [-14.58, 12.63, 27.92], [-12.93, 7.22, 27.59], [-1.43, 2.75, 27.94], [-15.99, 10.45, 27.36], [-3.3, 9.36, 27.93], [-8.08, 3.74, 27.75], [-10.96, 5.76, 28.22], [0.64, 7.21, 28.07]], "largest_force_eV_per_A": 0.033}, "notes_on_the_results": {"warnings": ["The slab of GeO₂ carries a field, by which its levels are put 0.23 eV higher at the interface than in its middle. The values are less sure for that.", "Alone, the slab of GeO₂ has states deep in its gap, as a face that isn't fully reconstructed does. Its bare levels, the dipole and the work may therefore be far from a real surface's, and so may the line-up where the crystals hardly bond.", "The joined cell has rearranged, moving an atom of In in In₂Se₃ by 1.8 Å, and another search could end elsewhere.", "Alone, the slab of GeO₂ has rearranged, moving an atom of O by 2.0 Å. Its bare levels are that slab's, and the work is measured against it.", "Alone, the slab of In₂Se₃ has rearranged, moving an atom of Se by 1.5 Å. Its bare levels are that slab's, and the work is measured against it.", "The method joins the film to the table's slab again only where under 0.5 J/m² of work is left, so this joined cell is the search's own, and may not be the lowest. A lower one would have a higher work, and could have another line-up and dipole.", "The comparison with measurements had each search's own bare slabs and joined cell, so it doesn't test a work that is found this way."]}, "run_times": ["structure search with the learned potential PET-MAD and D3 (336 atoms): 1,863 s on 16 vCPUs (AMD EPYC).", "r²SCAN+rVV10 potentials and edges of a bulk crystal in our DFT code, 2 runs (9 to 30 atoms): 4 to 32 s each on 16 vCPUs (AMD EPYC).", "HSE06 band edges of a bulk crystal in our DFT code (9 atoms): 9 s on 16 vCPUs (AMD EPYC).", "HSE06 band edges of a bulk crystal in our DFT code (30 atoms): 81 s on 60 vCPUs (Intel Xeon).", "r²SCAN+rVV10 relaxation of a slab in our DFT code, 2 runs (336 atoms): 1,018 to 1,896 s each on 60 vCPUs (Intel Xeon).", "r²SCAN+rVV10 single point of a slab in our DFT code, 2 runs (336 atoms): 1,047 to 1,118 s each on 60 vCPUs (Intel Xeon).", "r²SCAN+rVV10 relaxation of a slab in our DFT code, 3 runs (120 to 216 atoms): 312 to 1,129 s each on 16 vCPUs (Intel Xeon).", "r²SCAN+rVV10 single point of a slab in our DFT code, 3 runs (120 to 216 atoms): 412 to 542 s each on 16 vCPUs (Intel Xeon).", "r²SCAN+rVV10 single point of the table's slab in our DFT code (216 atoms): 602 s on 16 vCPUs (Intel Xeon).", "HSE06 band edges of GeO₂, at listed points and over the zone, in our DFT code (9 atoms): 12 s on 16 vCPUs (Intel Xeon).", "HSE06 band edges of In₂Se₃, at listed points and over the zone, in our DFT code (30 atoms): 44 s on 16 vCPUs (AMD EPYC)."]}